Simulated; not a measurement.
{"material": "F-43m SiGe(110) on Fd-3m ZnAl₂O₄(110)", "family": "junctions of semiconductors and insulators", "design": {"substrate": "ZnAl2O4", "film": "SiGe", "fit": 1}, "method": "One abrupt interface between two stoichiometric slabs in vacuum, at 0 K, with the film strained to the substrate. Indices are on the axes of each space group's standard setting. Each crystal was relaxed beforehand in r²SCAN+rVV10 in VASP. The learned potential PET-MAD ranked its faces and endings, and with D3 chose the arrangement, and but for magnetic metals and some other magnets set the film's thinning and inner displacements and each slab's far face, which DFT holds as they are. r²SCAN+rVV10 in our DFT code (PAW, 480 eV, dipole correction) relaxed up to 6 Å on each side of the interface, and the same atoms of each slab alone, for up to three pairs of endings. The values are those of the pair with the highest work of separation less the cost of its two cuts, which is the potential's less what the bare slabs gain in DFT. Band edges are those of the unstrained bulk crystals in HSE06, plus any spin–orbit shift from r²SCAN in VASP, lined up by the atoms' potentials in each slab's middle, and followed to the interface along any field there.", "check_against_measurements": {"summary": "The valence offsets were compared with published measurements on 103 pairs, whatever face was measured, and the conduction offsets on 40, many of them derived from measured gaps. They were 0.91 and 0.93 eV off (root mean square). Half of the valence offsets were within 0.38 eV, but 19 missed by over 1 eV, and the worst by 3.9 eV. Sorted afterwards, those with a face that is said to be made neutral by a partly filled plane, or with a warning of a field, did no better than predicting no change, and those with a gap of over 6 eV were about 1.2 eV off. The work and the dipole are unchecked. About a fifth of the library was added after this comparison: most of its magnets, ordered alloys and semimetals, every crystal of over 24 atoms, and those with Pr, Nd or a noble gas.", "properties": {"valence offset": {"bar": "missed, with a mean error in a change of 0.92 eV, against a bar of 0.35 and 1.76 for predicting no change", "least_change_taken_as_resolved": "0.95 eV"}, "conduction offset": {"bar": "missed, with a mean error in a change of 0.70 eV, against a bar of 0.35 and 1.42 for predicting no change", "least_change_taken_as_resolved": "0.95 eV"}}}, "known_limit": "Our DFT code often warns that a k-mesh, which is shifted off Γ, lacks the crystal's symmetry. For 107 bulk crystals with that warning, the HSE06 gaps were within 0.1 eV of VASP's. Its effect on the slabs is untested.", "warnings": ["Nothing tests how far the two crystals would react in time, or whether this interface could be grown. Other faces, endings or oxygen contents can give very different values."], "caution": "Some of these results are doubtful; see the notes after them.", "substrate": {"formula": "ZnAl2O4", "space_group": "Fd-3m", "lattice_lengths_A": [8.061, 8.061, 8.061], "face": "(110)", "cells_in_the_ending": 1, "outer_planes_before_relaxing": "AlO, O at 0.3 Å, Zn₂Al₂O₄ at 1.6 Å, Al₂O₂ at 2.9 Å (the cut goes through a plane of Al₂O₂, and leaves it partly filled, with AlO)", "on_the_relaxed_bare_face": "each element's outermost atom lies at a depth of 0.0 Å for O, 0.5 Å for Al and 1.3 Å for Zn", "hse06_gap_eV": 6.04, "r2scan_rvv10_gap_without_spin_orbit_coupling_eV": 4.76, "spin_orbit_coupling_included": true, "bare_ionisation_energy_eV": 8.56, "bare_electron_affinity_eV": 2.53}, "film": {"formula": "SiGe", "space_group": "F-43m", "lattice_lengths_A": [5.53, 5.53, 5.53], "face": "(110)", "cells_in_the_ending": 1, "outer_planes_before_relaxing": "SiGe, SiGe at 2.0 Å", "on_the_relaxed_bare_face": "each element's outermost atom lies at a depth of 0.0 Å for Ge and 0.7 Å for Si", "note": "The lattice lengths are the unstrained crystal's, and the bare levels the strained film's.", "hse06_gap_eV": 1.01, "r2scan_rvv10_gap_without_spin_orbit_coupling_eV": 0.72, "spin_orbit_coupling_included": true, "bare_ionisation_energy_eV": 5.25, "bare_electron_affinity_eV": 4.24}, "fit": "2 cells of SiGe(110) on 1 of ZnAl₂O₄(110), with [001] along [1-10], in 45.9 Å² and 150 atoms; the film is strained by +3.1% and +3.1% in the plane and −1.5% along its normal", "values": {"valence_offset_eV": 3.97, "conduction_offset_eV": -1.06, "work_of_separation_J_per_m2": 1.59, "shortest_distance_across_A": 1.74, "interface_dipole_eV": 0.66, "alignment": "straddling (type I), with the lower conduction edge in SiGe and the higher valence edge in SiGe"}, "standard_errors": {}, "definitions": {"valence_offset_eV": "The film's valence edge less the substrate's.", "conduction_offset_eV": "The film's conduction edge less the substrate's.", "work_of_separation_J_per_m2": "The energy to part the interface into two relaxed slabs, with the film still strained.", "shortest_distance_across_A": "The shortest distance between an atom of the substrate and one of the film.", "interface_dipole_eV": "How far joining raises the film's levels against the substrate's, from where a common vacuum level puts them."}, "search": ["the learned potential PET-MAD, with D3's dispersion, relaxed 32 placings, and has a work of separation of 1.60 J/m² for this one", "ZnAl₂O₄ ends, before relaxing and in one cell of its face, in AlO, O at 0.3 Å, Zn₂Al₂O₄ at 1.6 Å, Al₂O₂ at 2.9 Å (the cut goes through a plane of Al₂O₂, and leaves it partly filled, with AlO)", "SiGe ends, before relaxing and in one cell of its face, in SiGe, SiGe at 2.0 Å", "the far face of SiGe, away from the interface, is capped with hydrogen, which the count of atoms includes"], "other_endings": [], "bonding": "shortest distance across 1.74 Å (Si–O, the film's atom first); contacts within 1.17 times their covalent radii and 0.7 Å of both atoms' shortest: Si–O 4.4 per nm² at 1.74–1.80 Å, Ge–Zn 2.2 per nm² at 2.60 Å, Ge–Al 2.2 per nm² at 2.79 Å", "structure": {"cell_A": [[5.7, 0.0, 0.0], [0.0, 8.061, 0.0], [0.0, 0.0, 57.6]], "symbols": "O Al O Zn Zn Al Al O O O O O O Al Al O O Zn Zn Al Al O O O O O O Al Al O O Zn Zn Al Al O O O O O O Al Al O O Zn Zn Al Al O O O O O O Al Al O O Zn Zn Al Al O O O O O O Al Al O O Zn Zn Al Al O O O O O O Al Al O O Zn Zn Al Al O O O O O Al O Ge Si Ge Si Ge Si Ge Si Ge Si Ge Si Ge Si Ge Si Ge Si Ge Si Ge Si Ge Si H H Ge Si Ge Si Ge Si Ge Si Ge Si Ge Si Ge Si Ge Si Ge Si Ge Si Ge Si Ge Si H H", "substrate_atoms": 98, "positions_from_the_learned_potential_A": [[2.87, 4.61, 6.81], [2.85, 3.01, 7.34], [2.85, 1.2, 7.29], [2.85, 5.99, 8.11], [5.7, 3.91, 8.7], [1.57, 0.88, 8.63], [4.13, 0.88, 8.64], [4.17, 2.83, 8.57], [4.33, 7.19, 8.56], [1.53, 2.83, 8.56], [1.37, 7.19, 8.56], [2.85, 1.16, 9.91], [0.0, 0.92, 9.62], [0.0, 7.0, 9.76], [2.85, 3.04, 10.03], [2.85, 4.9, 10.07], [0.0, 5.15, 10.07], [5.7, 1.97, 11.33], [2.85, 7.97, 11.41], [4.26, 5.07, 11.34], [1.44, 5.07, 11.34], [1.24, 6.94, 11.35], [1.56, 3.13, 11.38], [4.46, 6.94, 11.35], [4.14, 3.14, 11.38], [0.0, 5.15, 12.61], [2.85, 4.92, 12.61], [2.85, 3.02, 12.77], [0.0, 7.05, 12.77], [0.0, 0.89, 12.94], [2.85, 1.12, 12.94], [2.85, 6.05, 14.2], [0.0, 4.03, 14.2], [1.42, 1.01, 14.2], [4.28, 1.01, 14.2], [4.11, 2.91, 14.2], [4.44, 7.17, 14.2], [1.59, 2.91, 14.2], [1.26, 7.17, 14.2], [2.85, 1.12, 15.46], [0.0, 0.89, 15.46], [0.0, 7.05, 15.62], [2.85, 3.02, 15.62], [2.85, 4.92, 15.79], [0.0, 5.15, 15.79], [0.0, 2.02, 17.05], [2.85, 0.0, 17.05], [4.28, 5.04, 17.05], [1.42, 5.04, 17.05], [1.26, 6.94, 17.05], [1.59, 3.14, 17.05], [4.44, 6.94, 17.05], [4.11, 3.14, 17.05], [0.0, 5.15, 18.31], [2.85, 4.92, 18.31], [2.85, 3.02, 18.47], [0.0, 7.05, 18.47], [0.0, 0.89, 18.64], [2.85, 1.12, 18.64], [2.85, 6.05, 19.9], [0.0, 4.03, 19.9], [1.42, 1.01, 19.9], [4.28, 1.01, 19.9], [4.11, 2.91, 19.9], [4.44, 7.17, 19.9], [1.59, 2.91, 19.9], [1.26, 7.17, 19.9], [2.85, 1.12, 21.16], [0.0, 0.89, 21.16], [0.0, 7.05, 21.32], [2.85, 3.02, 21.32], [2.85, 4.92, 21.49], [0.0, 5.15, 21.49], [0.0, 2.03, 22.7], [2.85, 7.97, 22.65], [4.28, 5.05, 22.75], [1.42, 5.05, 22.75], [1.25, 6.93, 22.77], [1.57, 3.15, 22.73], [4.46, 6.93, 22.76], [4.12, 3.15, 22.72], [0.01, 5.11, 24.13], [2.85, 4.92, 24.02], [2.85, 3.06, 24.07], [0.01, 6.99, 24.28], [0.03, 0.99, 24.4], [2.83, 1.16, 24.19], [2.84, 6.12, 25.57], [0.03, 4.05, 25.84], [1.52, 0.96, 25.43], [4.21, 0.98, 25.35], [4.14, 2.87, 25.44], [4.33, 7.28, 25.44], [1.61, 2.84, 25.59], [1.33, 7.28, 25.53], [2.97, 1.2, 26.89], [2.96, 3.12, 26.78], [2.86, 4.87, 27.12], [2.22, 1.25, 49.5], [0.89, 3.27, 49.51], [5.1, 7.29, 47.63], [3.72, 1.25, 47.63], [2.25, 1.24, 45.71], [0.85, 7.29, 45.71], [5.1, 7.28, 43.78], [3.7, 1.24, 43.78], [2.25, 1.24, 41.86], [0.85, 7.28, 41.86], [5.1, 7.28, 39.93], [3.7, 1.24, 39.93], [2.25, 1.24, 38.0], [0.85, 7.28, 38.0], [5.1, 7.28, 36.08], [3.7, 1.24, 36.08], [2.25, 1.24, 34.15], [0.85, 7.28, 34.15], [5.1, 7.29, 32.23], [3.7, 1.24, 32.21], [2.23, 1.22, 30.29], [0.8, 7.28, 30.26], [5.25, 7.26, 28.18], [3.83, 1.15, 28.46], [3.04, 1.25, 50.79], [0.08, 3.27, 50.77], [2.22, 5.28, 49.5], [0.89, 7.3, 49.51], [5.1, 3.26, 47.63], [3.72, 5.28, 47.63], [2.25, 5.27, 45.71], [0.85, 3.26, 45.71], [5.1, 3.25, 43.78], [3.7, 5.27, 43.78], [2.25, 5.27, 41.86], [0.85, 3.25, 41.86], [5.1, 3.25, 39.93], [3.7, 5.27, 39.93], [2.25, 5.27, 38.0], [0.85, 3.25, 38.0], [5.1, 3.25, 36.08], [3.7, 5.27, 36.08], [2.25, 5.27, 34.15], [0.85, 3.25, 34.15], [5.1, 3.25, 32.21], [3.7, 5.28, 32.23], [2.23, 5.3, 30.33], [0.88, 3.26, 30.28], [5.23, 3.36, 28.32], [3.79, 5.3, 28.5], [3.04, 5.28, 50.79], [0.08, 7.3, 50.77]], "relaxed_positions_A": [[2.87, 4.61, 6.81], [2.85, 3.01, 7.34], [2.85, 1.2, 7.29], [2.85, 5.99, 8.11], [5.7, 3.91, 8.7], [1.57, 0.88, 8.63], [4.13, 0.88, 8.64], [4.17, 2.83, 8.57], [4.33, 7.19, 8.56], [1.53, 2.83, 8.56], [1.37, 7.19, 8.56], [2.85, 1.16, 9.91], [0.0, 0.92, 9.62], [0.0, 7.0, 9.76], [2.85, 3.04, 10.03], [2.85, 4.9, 10.07], [0.0, 5.15, 10.07], [5.7, 1.97, 11.33], [2.85, 7.97, 11.41], [4.26, 5.07, 11.34], [1.44, 5.07, 11.34], [1.24, 6.94, 11.35], [1.56, 3.13, 11.38], [4.46, 6.94, 11.35], [4.14, 3.14, 11.38], [0.0, 5.15, 12.61], [2.85, 4.92, 12.61], [2.85, 3.02, 12.77], [0.0, 7.05, 12.77], [0.0, 0.89, 12.94], [2.85, 1.12, 12.94], [2.85, 6.05, 14.2], [0.0, 4.03, 14.2], [1.42, 1.01, 14.2], [4.28, 1.01, 14.2], [4.11, 2.91, 14.2], [4.44, 7.17, 14.2], [1.59, 2.91, 14.2], [1.26, 7.17, 14.2], [2.85, 1.12, 15.46], [0.0, 0.89, 15.46], [0.0, 7.05, 15.62], [2.85, 3.02, 15.62], [2.85, 4.92, 15.79], [0.0, 5.15, 15.79], [0.0, 2.02, 17.05], [2.85, 0.0, 17.05], [4.28, 5.04, 17.05], [1.42, 5.04, 17.05], [1.26, 6.94, 17.05], [1.59, 3.14, 17.05], [4.44, 6.94, 17.05], [4.11, 3.14, 17.05], [0.0, 5.15, 18.31], [2.85, 4.92, 18.31], [2.85, 3.02, 18.47], [0.0, 7.05, 18.47], [0.0, 0.89, 18.64], [2.85, 1.12, 18.64], [2.85, 6.05, 19.9], [0.0, 4.03, 19.9], [1.42, 1.01, 19.9], [4.28, 1.01, 19.9], [4.11, 2.91, 19.9], [4.44, 7.17, 19.9], [1.59, 2.91, 19.9], [1.26, 7.17, 19.9], [2.85, 1.12, 21.16], [0.0, 0.89, 21.16], [0.0, 7.05, 21.32], [2.85, 3.02, 21.32], [2.85, 4.92, 21.49], [0.0, 5.15, 21.49], [-0.0, 2.02, 22.73], [2.85, 7.98, 22.7], [4.28, 5.04, 22.76], [1.42, 5.05, 22.76], [1.25, 6.93, 22.75], [1.57, 3.14, 22.73], [4.46, 6.93, 22.74], [4.12, 3.14, 22.71], [0.01, 5.11, 24.1], [2.85, 4.91, 24.01], [2.85, 3.04, 24.08], [0.01, 7.0, 24.28], [0.02, 0.98, 24.4], [2.83, 1.16, 24.23], [2.83, 6.11, 25.58], [0.03, 4.05, 25.86], [1.5, 0.96, 25.47], [4.21, 0.96, 25.4], [4.15, 2.88, 25.45], [4.32, 7.26, 25.43], [1.61, 2.87, 25.58], [1.34, 7.27, 25.49], [2.95, 1.24, 26.92], [2.95, 3.15, 26.78], [2.85, 4.89, 27.14], [2.2, 1.38, 49.52], [0.87, 3.4, 49.54], [5.08, 7.42, 47.66], [3.7, 1.38, 47.66], [2.24, 1.37, 45.74], [0.84, 7.42, 45.74], [5.08, 7.42, 43.81], [3.69, 1.37, 43.81], [2.23, 1.37, 41.88], [0.84, 7.42, 41.88], [5.08, 7.42, 39.96], [3.69, 1.37, 39.96], [2.23, 1.37, 38.03], [0.84, 7.42, 38.03], [5.08, 7.42, 36.1], [3.69, 1.37, 36.1], [2.23, 1.37, 34.18], [0.84, 7.42, 34.18], [5.09, 7.41, 32.24], [3.69, 1.36, 32.23], [2.2, 1.36, 30.31], [0.79, 7.42, 30.29], [5.3, 7.43, 28.17], [3.8, 1.22, 28.51], [3.03, 1.38, 50.82], [0.06, 3.4, 50.8], [2.2, 5.41, 49.52], [0.87, 7.43, 49.54], [5.08, 3.39, 47.66], [3.7, 5.41, 47.66], [2.24, 5.4, 45.74], [0.84, 3.39, 45.74], [5.08, 3.39, 43.81], [3.69, 5.4, 43.81], [2.23, 5.4, 41.88], [0.84, 3.39, 41.88], [5.08, 3.39, 39.96], [3.69, 5.4, 39.96], [2.23, 5.4, 38.03], [0.84, 3.39, 38.03], [5.08, 3.39, 36.1], [3.69, 5.4, 36.1], [2.23, 5.4, 34.18], [0.84, 3.39, 34.18], [5.08, 3.39, 32.24], [3.69, 5.41, 32.25], [2.23, 5.45, 30.33], [0.87, 3.4, 30.33], [5.24, 3.47, 28.34], [3.8, 5.41, 28.51], [3.03, 5.41, 50.82], [0.06, 7.43, 50.8]], "largest_force_eV_per_A": 0.07}, "notes_on_the_results": {"warnings": ["ZnAl₂O₄'s bare levels, and so the dipole, are those of its partly filled plane, and may be far from a real surface's. So may the line-up, where the crystals hardly bond.", "Alone, the slab of SiGe has states deep in its gap, as a face that isn't fully reconstructed does. Its bare levels, the dipole and the work may therefore be far from a real surface's, and so may the line-up where the crystals hardly bond."]}, "run_times": ["structure search with the learned potential PET-MAD and D3 (150 atoms): 354 s on 16 vCPUs (AMD EPYC).", "r²SCAN+rVV10 potentials and edges of a bulk crystal in our DFT code, 2 runs (2 to 14 atoms): 3 to 7 s each on 16 vCPUs (AMD EPYC).", "HSE06 band edges of a bulk crystal in our DFT code, 2 runs (2 to 14 atoms): 4 to 9 s each on 16 vCPUs (AMD EPYC).", "r²SCAN+rVV10 relaxation of a slab in our DFT code, 3 runs (52 to 150 atoms): 38 to 544 s each on 16 vCPUs (AMD EPYC).", "r²SCAN+rVV10 single point of a slab in our DFT code, 3 runs (52 to 150 atoms): 27 to 198 s each on 16 vCPUs (AMD EPYC)."]}